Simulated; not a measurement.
{"formula": "Y3Ag2In9", "space_group": "Immm", "property": "orbital make-up of the electronic states", "method": {"name": "r²SCAN, with Löwdin's projections of the states", "program": "our DFT code", "known_error": "In our tests on 61 crystals, our DFT code and VASP agreed within 0.05 eV on a centre and 1 point on a share nine times in ten, but another choice of orbitals often changes a share by 10 to 60% of itself, and typically moves a centre by 0.1 eV, or by 0.3 for an early metal's d and 0.7 for a metal's p."}, "notes": ["Our DFT code projects the states on free atoms' orbitals, made orthogonal by Löwdin's method, and our own script averages over energy, so counts and shares are approximate.", "A shell's centre is the mean energy of the middle 80% of its filled states, over all its element's atoms, and its marks are the means around their 10% and 90% points. Its count includes its share of the bonds, so a formally empty shell has one too.", "Energies are from the Fermi level, and states are counted down to −12 eV, or −17 for Y 4d, In 5s and In 5p. A shell may have gaps between its marks, so its centre is a mean and needn't be a level. Weight in a distant band can pull a mark far out, and the centre too.", "Densities of states are of both spins, and are converged to about 5%, except beside narrow peaks and in dips. Those at the Fermi level are averaged over about 0.1 eV, so beside a steep edge they take in its tail.", "The rest of the states lies in shells that aren't named, such as most elements' outer s, or in no orbital, as between the atoms. Most metals' empty p shells aren't projected on, so their neighbours' counts and shares take in part of that weight.", "The d shell of Y is wide enough to take in part of the neighbours' states, so its weight in the filled states and at the Fermi level can be too high.", "These states are calculated without spin–orbit coupling, which would split In 5p."], "values": {"filled_shells": {"Y 4d": {"electrons_per_atom": 2.1, "centre_eV": -2.02, "lower_mark_eV": -6.2, "upper_mark_eV": -0.3}, "Ag 4d": {"electrons_per_atom": 9.7, "centre_eV": -5.52, "lower_mark_eV": -6.2, "upper_mark_eV": -4.5}, "In 5s": {"electrons_per_atom": 1.1, "centre_eV": -6.16, "lower_mark_eV": -9.0, "upper_mark_eV": -2.0}, "In 5p": {"electrons_per_atom": 2.2, "centre_eV": -3.32, "lower_mark_eV": -7.4, "upper_mark_eV": -0.9}}, "states_at_the_fermi_level_per_eV_per_atom": 0.4, "mean_states_per_eV_per_atom_in_ranges_from_the_fermi_level": {"−1.5 to 0 eV": 0.4, "−0.3 to 0 eV": 0.38, "0 to 0.3 eV": 0.33, "0 to 1.5 eV": 0.44}, "shares_at_the_fermi_level_percent": {"Y 4d": 47, "In 5p": 32, "In 5s": 12, "Ag 4d": 2, "the rest": 6}, "states_at_the_fermi_level_per_eV_per_atom_of_its_element": {"Y 4d": 0.88, "Ag 4d": 0.066, "In 5s": 0.075, "In 5p": 0.2}}, "structure": {"cell": {"a": 4.526, "b": 11.341, "c": 13.158}, "sites": [["Y", "2a", 0, 0, 0], ["Y", "4i", 0, 0, 0.3131], ["Ag", "4h", 0, 0.1918, 0.5], ["In", "2d", 0.5, 0, 0.5], ["In", "8l", 0, 0.2859, 0.1382], ["In", "8l", 0, 0.3755, 0.3493]], "relaxed_in": "r²SCAN", "starting_structure": "a guess, made by putting other elements into a known structure and scaling its cell"}, "ground_state": {"method": "r²SCAN", "program": "our DFT code", "energy_above_hull_meV_per_atom": 83, "magnetic_order": "none"}, "notes_on_the_results": {"notes": ["Within 1.5 eV of the Fermi level the density of states, per eV and atom and averaged over about 0.1 eV, is highest (0.65) at the upper end of that range. Within 1.5 eV of the Fermi level it is lowest (0.32) at +0.20 eV."]}, "run_times": {"this_property": ["Our DFT code, r²SCAN single point with density of states (14 atoms, 9×9×9 k-mesh, 16×16×16 k-mesh for the density of states): 2.3 min on 16 vCPUs (AMD EPYC)."]}}